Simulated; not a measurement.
{"material": "Pnma Sb₂Se₃(100) on P4mm PbTiO₃(100)", "family": "junctions of semiconductors and insulators", "design": {"substrate": "PbTiO3", "film": "Sb2Se3", "fit": 1}, "method": "One abrupt interface between two stoichiometric slabs in vacuum, at 0 K, with the film strained to the substrate. Indices are on the axes of each space group's standard setting. Each crystal was relaxed beforehand in r²SCAN+rVV10 in VASP. The learned potential PET-MAD ranked its faces and endings, and with D3 chose the arrangement, and but for magnetic metals and some other magnets set the film's thinning and inner displacements and each slab's far face, which DFT holds as they are. r²SCAN+rVV10 in our DFT code (PAW, 480 eV, dipole correction) relaxed up to 6 Å on each side of the interface, and the same atoms of each slab alone, for up to three pairs of endings. The values are those of the pair with the highest work of separation less the cost of its two cuts, which is the potential's less what the bare slabs gain in DFT. Band edges are those of the unstrained bulk crystals in HSE06, plus any spin–orbit shift from r²SCAN in VASP, lined up by the atoms' potentials in each slab's middle, and followed to the interface along any field there.", "check_against_measurements": {"summary": "The valence offsets were compared with published measurements on 103 pairs, whatever face was measured, and the conduction offsets on 40, many of them derived from measured gaps. They were 0.91 and 0.93 eV off (root mean square). Half of the valence offsets were within 0.38 eV, but 19 missed by over 1 eV, and the worst by 3.9 eV. Sorted afterwards, those with a face that is said to be made neutral by a partly filled plane, or with a warning of a field, did no better than predicting no change, and those with a gap of over 6 eV were about 1.2 eV off. The work and the dipole are unchecked. About a fifth of the library was added after this comparison: most of its magnets, ordered alloys and semimetals, every crystal of over 24 atoms, and those with Pr, Nd or a noble gas.", "properties": {"valence offset": {"bar": "missed, with a mean error in a change of 0.92 eV, against a bar of 0.35 and 1.76 for predicting no change", "least_change_taken_as_resolved": "0.95 eV"}, "conduction offset": {"bar": "missed, with a mean error in a change of 0.70 eV, against a bar of 0.35 and 1.42 for predicting no change", "least_change_taken_as_resolved": "0.95 eV"}}}, "warnings": ["Nothing tests how far the two crystals would react in time, or whether this interface could be grown. Other faces, endings or oxygen contents can give very different values."], "substrate": {"formula": "PbTiO3", "space_group": "P4mm", "lattice_lengths_A": [3.895, 3.895, 4.133], "face": "(100)", "cells_in_the_ending": 1, "outer_planes_before_relaxing": "TiO₂, PbO at 1.9 Å", "on_the_relaxed_bare_face": "each element's outermost atom lies at a depth of 0.0 Å for O, 0.2 Å for Ti and 1.8 Å for Pb", "hse06_gap_eV": 2.86, "r2scan_rvv10_gap_without_spin_orbit_coupling_eV": 2.0, "spin_orbit_coupling_included": true, "bare_ionisation_energy_eV": 6.12, "bare_electron_affinity_eV": 3.27}, "film": {"formula": "Sb2Se3", "space_group": "Pnma", "lattice_lengths_A": [11.993, 3.991, 11.636], "face": "(100)", "cells_in_the_ending": 1, "outer_planes_before_relaxing": "Se, SbSe at 0.9 Å, SbSe at 2.0 Å, SbSe at 3.0 Å", "on_the_relaxed_bare_face": "each element's outermost atom lies at a depth of 0.0 Å for Se and 0.8 Å for Sb", "note": "The lattice lengths are the unstrained crystal's, and the bare levels the strained film's.", "hse06_gap_eV": 1.34, "r2scan_rvv10_gap_without_spin_orbit_coupling_eV": 1.12, "spin_orbit_coupling_included": true, "bare_ionisation_energy_eV": 5.53, "bare_electron_affinity_eV": 4.18}, "fit": "1 cell of Sb₂Se₃(100) on 3 of PbTiO₃(100), with [010] along [001], in 48.3 Å² and 115 atoms; the film is strained by +3.5% and +0.4% in the plane and −1.5% along its normal", "values": {"valence_offset_eV": 0.2, "conduction_offset_eV": -1.32, "work_of_separation_J_per_m2": 0.41, "shortest_distance_across_A": 2.67, "interface_dipole_eV": -0.4, "alignment": "straddling (type I), with the lower conduction edge in Sb₂Se₃ and the higher valence edge in Sb₂Se₃"}, "standard_errors": {}, "definitions": {"valence_offset_eV": "The film's valence edge less the substrate's.", "conduction_offset_eV": "The film's conduction edge less the substrate's.", "work_of_separation_J_per_m2": "The energy to part the interface into two relaxed slabs, with the film still strained.", "shortest_distance_across_A": "The shortest distance between an atom of the substrate and one of the film.", "interface_dipole_eV": "How far joining raises the film's levels against the substrate's, from where a common vacuum level puts them."}, "search": ["the learned potential PET-MAD, with D3's dispersion, relaxed 32 placings of 2 pairs of endings, and has a work of separation of 0.44 J/m² for this one", "PbTiO₃ ends, before relaxing and in one cell of its face, in TiO₂, PbO at 1.9 Å", "Sb₂Se₃ ends, before relaxing and in one cell of its face, in Se, SbSe at 0.9 Å, SbSe at 2.0 Å, SbSe at 3.0 Å"], "other_endings": ["in the same DFT with PbTiO₃ ending in PbO, TiO₂ at 1.9 Å, which ranks 0.13 J/m² behind: valence offset −0.29 eV, conduction offset −1.81 eV, dipole +0.11 eV and work of separation 0.28 J/m², with a bare ionisation energy of 5.13 eV for PbTiO₃ and Se–O nearest across (its joined cell's furthest atom, of Pb, moved 0.20 Å)"], "bonding": "shortest distance across 2.67 Å (Se–Ti, the film's atom first); contacts within 1.17 times their covalent radii and 0.7 Å of both atoms' shortest: Se–Ti 2.1 per nm² at 2.67 Å", "structure": {"cell_A": [[0.0, 4.133, 0.0], [-11.686, 0.0, 0.0], [0.0, 0.0, 56.0]], "symbols": "Pb O Ti O O Pb O Ti O O Pb O Ti O O Pb O Ti O O Pb O Ti O O Pb O Ti O O Pb O Ti O O Pb O Ti O O Pb O Ti O O Pb O Ti O O Pb O Ti O O Pb O Ti O O Pb O Ti O O Pb O Ti O O Pb O Ti O O Se Sb Se Se Sb Sb Se Se Sb Se Se Sb Se Se Sb Sb Se Se Sb Se Se Sb Se Se Sb Sb Se Se Sb Se Se Sb Se Se Sb Sb Se Se Sb Se", "substrate_atoms": 75, "positions_from_the_learned_potential_A": [[-7.78, 3.96, 6.8], [-5.85, 2.58, 6.79], [-5.84, 2.21, 8.64], [-5.85, 0.44, 8.65], [-7.79, 2.58, 8.67], [-7.78, 4.12, 10.67], [-5.85, 2.56, 10.64], [-5.84, 2.23, 12.58], [-5.84, 0.44, 12.58], [-7.79, 2.54, 12.58], [-7.79, 0.02, 14.52], [-5.84, 2.54, 14.52], [-5.84, 2.23, 16.47], [-5.84, 0.44, 16.47], [-7.79, 2.54, 16.47], [-7.79, 0.02, 18.42], [-5.84, 2.54, 18.42], [-5.84, 2.22, 20.34], [-5.85, 0.46, 20.35], [-7.79, 2.55, 20.33], [-7.78, 0.07, 22.43], [-5.88, 2.49, 22.32], [-5.86, 2.23, 24.14], [-5.85, 0.46, 24.26], [-7.8, 2.5, 24.35], [-3.89, 3.96, 6.8], [-1.95, 2.58, 6.79], [-1.94, 2.21, 8.64], [-1.95, 0.44, 8.65], [-3.9, 2.58, 8.67], [-3.89, 4.12, 10.67], [-1.95, 2.56, 10.64], [-1.95, 2.23, 12.58], [-1.95, 0.44, 12.58], [-3.9, 2.54, 12.58], [-3.9, 0.02, 14.52], [-1.95, 2.54, 14.52], [-1.95, 2.23, 16.47], [-1.95, 0.44, 16.47], [-3.9, 2.54, 16.47], [-3.9, 0.02, 18.42], [-1.95, 2.54, 18.42], [-1.95, 2.23, 20.36], [-1.96, 0.47, 20.36], [-3.9, 2.55, 20.35], [-3.87, 0.05, 22.46], [-1.98, 2.55, 22.31], [-1.93, 2.22, 24.19], [-1.96, 0.47, 24.18], [-3.93, 2.5, 24.3], [-11.68, 3.96, 6.8], [-9.74, 2.58, 6.79], [-9.73, 2.21, 8.64], [-9.74, 0.44, 8.65], [-0.0, 2.58, 8.67], [-11.68, 4.12, 10.67], [-9.74, 2.56, 10.64], [-9.74, 2.23, 12.58], [-9.74, 0.44, 12.58], [0.0, 2.54, 12.58], [0.0, 0.02, 14.52], [-9.74, 2.54, 14.52], [-9.74, 2.23, 16.47], [-9.74, 0.44, 16.47], [0.0, 2.54, 16.47], [0.0, 0.02, 18.42], [-9.74, 2.54, 18.42], [-9.73, 2.22, 20.33], [-9.73, 0.46, 20.35], [-11.68, 2.54, 20.36], [-0.0, 0.06, 22.46], [-9.68, 2.51, 22.3], [-9.71, 2.22, 24.11], [-9.72, 0.45, 24.16], [-11.66, 2.49, 24.22], [-7.81, 0.55, 49.21], [-9.49, 2.61, 48.41], [-4.81, 2.61, 48.39], [-11.57, 0.54, 47.33], [-5.98, 0.54, 47.15], [-2.09, 2.61, 46.37], [-8.56, 2.61, 46.02], [-3.5, 0.54, 45.27], [-10.46, 0.55, 45.01], [-0.56, 2.61, 44.22], [-6.41, 0.54, 43.25], [-4.63, 2.63, 42.5], [-9.33, 2.62, 42.26], [-2.71, 0.54, 41.45], [-8.02, 0.55, 41.13], [-0.36, 2.63, 40.44], [-5.67, 2.63, 40.13], [-10.73, 0.55, 39.3], [-3.74, 0.54, 39.08], [-1.97, 2.63, 38.31], [-7.81, 0.56, 37.34], [-9.59, 2.6, 36.6], [-4.89, 2.62, 36.37], [-11.51, 0.56, 35.53], [-6.2, 0.56, 35.22], [-2.17, 2.62, 34.53], [-8.56, 2.61, 34.22], [-3.49, 0.55, 33.4], [-10.47, 0.58, 33.16], [-0.56, 2.61, 32.4], [-6.39, 0.48, 31.45], [-4.56, 2.52, 30.64], [-9.2, 2.56, 30.43], [-2.81, 0.47, 29.64], [-7.76, 0.49, 29.24], [-11.47, 2.55, 28.9], [-5.75, 2.55, 28.29], [-10.63, 0.49, 27.42], [-3.64, 0.49, 27.19], [-1.93, 2.56, 26.82]], "relaxed_positions_A": [[-7.78, 3.96, 6.8], [-5.85, 2.58, 6.79], [-5.84, 2.21, 8.64], [-5.85, 0.44, 8.65], [-7.79, 2.58, 8.67], [-7.78, 4.12, 10.67], [-5.85, 2.56, 10.64], [-5.84, 2.23, 12.58], [-5.84, 0.44, 12.58], [-7.79, 2.54, 12.58], [-7.79, 0.02, 14.52], [-5.84, 2.54, 14.52], [-5.84, 2.23, 16.47], [-5.84, 0.44, 16.47], [-7.79, 2.54, 16.47], [-7.79, 0.02, 18.42], [-5.84, 2.54, 18.42], [-5.84, 2.22, 20.33], [-5.84, 0.46, 20.36], [-7.79, 2.54, 20.34], [-7.77, 0.08, 22.46], [-5.86, 2.5, 22.33], [-5.84, 2.24, 24.14], [-5.85, 0.47, 24.26], [-7.79, 2.53, 24.34], [-3.89, 3.96, 6.8], [-1.95, 2.58, 6.79], [-1.94, 2.21, 8.64], [-1.95, 0.44, 8.65], [-3.9, 2.58, 8.67], [-3.89, 4.12, 10.67], [-1.95, 2.56, 10.64], [-1.95, 2.23, 12.58], [-1.95, 0.44, 12.58], [-3.9, 2.54, 12.58], [-3.9, 0.02, 14.52], [-1.95, 2.54, 14.52], [-1.95, 2.23, 16.47], [-1.95, 0.44, 16.47], [-3.9, 2.54, 16.47], [-3.9, 0.02, 18.42], [-1.95, 2.54, 18.42], [-1.95, 2.23, 20.35], [-1.95, 0.47, 20.36], [-3.9, 2.55, 20.36], [-3.88, 0.07, 22.45], [-1.98, 2.55, 22.31], [-1.91, 2.24, 24.16], [-1.96, 0.48, 24.2], [-3.93, 2.53, 24.33], [-11.68, 3.96, 6.8], [-9.74, 2.58, 6.79], [-9.73, 2.21, 8.64], [-9.74, 0.44, 8.65], [-0.0, 2.58, 8.67], [-11.68, 4.12, 10.67], [-9.74, 2.56, 10.64], [-9.74, 2.23, 12.58], [-9.74, 0.44, 12.58], [0.0, 2.54, 12.58], [0.0, 0.02, 14.52], [-9.74, 2.54, 14.52], [-9.74, 2.23, 16.47], [-9.74, 0.44, 16.47], [0.0, 2.54, 16.47], [0.0, 0.02, 18.42], [-9.74, 2.54, 18.42], [-9.73, 2.22, 20.33], [-9.73, 0.46, 20.36], [-11.68, 2.54, 20.38], [0.01, 0.07, 22.42], [-9.69, 2.52, 22.31], [-9.71, 2.23, 24.11], [-9.72, 0.47, 24.17], [-11.66, 2.5, 24.23], [-7.82, 0.51, 49.19], [-9.5, 2.58, 48.39], [-4.83, 2.57, 48.38], [-11.59, 0.51, 47.32], [-6.0, 0.51, 47.14], [-2.11, 2.58, 46.35], [-8.58, 2.57, 46.0], [-3.52, 0.51, 45.25], [-10.48, 0.51, 44.99], [-0.58, 2.58, 44.2], [-6.42, 0.51, 43.24], [-4.64, 2.6, 42.48], [-9.35, 2.58, 42.25], [-2.72, 0.51, 41.44], [-8.03, 0.52, 41.11], [-0.38, 2.59, 40.42], [-5.68, 2.59, 40.11], [-10.74, 0.52, 39.29], [-3.76, 0.51, 39.06], [-1.99, 2.6, 38.29], [-7.83, 0.53, 37.33], [-9.61, 2.57, 36.58], [-4.9, 2.59, 36.35], [-11.53, 0.53, 35.51], [-6.21, 0.52, 35.2], [-2.18, 2.58, 34.51], [-8.58, 2.57, 34.2], [-3.51, 0.52, 33.38], [-10.49, 0.54, 33.14], [-0.58, 2.58, 32.39], [-6.45, 0.48, 31.47], [-4.6, 2.52, 30.66], [-9.25, 2.55, 30.42], [-2.86, 0.47, 29.64], [-7.8, 0.48, 29.25], [-11.56, 2.54, 28.89], [-5.78, 2.54, 28.33], [-10.7, 0.48, 27.41], [-3.64, 0.48, 27.16], [-1.93, 2.55, 26.81]], "largest_force_eV_per_A": 0.064}, "run_times": ["structure search with the learned potential PET-MAD and D3 (115 atoms): 232 s on 16 vCPUs (Intel Xeon).", "r²SCAN+rVV10 potentials and edges of a bulk crystal in our DFT code, 2 runs (5 to 20 atoms): 4 to 27 s each on 16 vCPUs (AMD EPYC).", "HSE06 band edges of a bulk crystal in our DFT code, 2 runs (5 to 20 atoms): 10 to 43 s each on 16 vCPUs (AMD EPYC).", "r²SCAN+rVV10 relaxation of a slab in our DFT code, 5 runs (40 to 115 atoms): 39 to 487 s each on 16 vCPUs (AMD EPYC).", "r²SCAN+rVV10 single point of a slab in our DFT code, 5 runs (40 to 115 atoms): 25 to 410 s each on 16 vCPUs (AMD EPYC, Intel Xeon)."]}